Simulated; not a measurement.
{"material": "Pnma Mg₂SiO₄(100) on P6₃/mmc MoTe₂(0001)", "family": "junctions of semiconductors and insulators", "design": {"substrate": "MoTe2", "film": "Mg2SiO4", "fit": 1}, "method": "One abrupt interface between two stoichiometric slabs in vacuum, at 0 K, with the film strained to the substrate. Indices are on the axes of each space group's standard setting. Each crystal was relaxed beforehand in r²SCAN+rVV10 in VASP. The learned potential PET-MAD ranked its faces and endings, and with D3 chose the arrangement, and but for magnetic metals and some other magnets set the film's thinning and inner displacements and each slab's far face, which DFT holds as they are. r²SCAN+rVV10 in our DFT code (PAW, 480 eV, dipole correction) relaxed up to 6 Å on each side of the interface, and the same atoms of each slab alone, for up to three pairs of endings. The values are those of the pair with the highest work of separation less the cost of its two cuts, which is the potential's less what the bare slabs gain in DFT. Band edges are those of the unstrained bulk crystals in HSE06, plus any spin–orbit shift from r²SCAN in VASP, lined up by the atoms' potentials in each slab's middle, and followed to the interface along any field there.", "check_against_measurements": {"summary": "The valence offsets were compared with published measurements on 103 pairs, whatever face was measured, and the conduction offsets on 40, many of them derived from measured gaps. They were 0.91 and 0.93 eV off (root mean square). Half of the valence offsets were within 0.38 eV, but 19 missed by over 1 eV, and the worst by 3.9 eV. Sorted afterwards, those with a face that is said to be made neutral by a partly filled plane, or with a warning of a field, did no better than predicting no change, and those with a gap of over 6 eV were about 1.2 eV off. The work and the dipole are unchecked. About a fifth of the library was added after this comparison: most of its magnets, ordered alloys and semimetals, every crystal of over 24 atoms, and those with Pr, Nd or a noble gas.", "properties": {"valence offset": {"bar": "missed, with a mean error in a change of 0.92 eV, against a bar of 0.35 and 1.76 for predicting no change", "least_change_taken_as_resolved": "0.95 eV"}, "conduction offset": {"bar": "missed, with a mean error in a change of 0.70 eV, against a bar of 0.35 and 1.42 for predicting no change", "least_change_taken_as_resolved": "0.95 eV"}}}, "warnings": ["Only those faces of Mg₂SiO₄ that have small cells were tried, so it may have one of lower energy.", "Nothing tests how far the two crystals would react in time, or whether this interface could be grown. Other faces, endings or oxygen contents can give very different values."], "substrate": {"formula": "MoTe2", "space_group": "P6_3/mmc", "lattice_lengths_A": [3.546, 3.546, 14.239], "face": "(0001)", "cells_in_the_ending": 1, "outer_planes_before_relaxing": "Te, Mo at 1.8 Å", "on_the_relaxed_bare_face": "each element's outermost atom lies at a depth of 0.0 Å for Te and 1.8 Å for Mo", "hse06_gap_eV": 1.21, "r2scan_rvv10_gap_without_spin_orbit_coupling_eV": 0.9, "spin_orbit_coupling_included": true, "bare_ionisation_energy_eV": 5.14, "bare_electron_affinity_eV": 3.93}, "film": {"formula": "Mg2SiO4", "space_group": "Pnma", "lattice_lengths_A": [10.116, 5.941, 4.739], "face": "(100)", "cells_in_the_ending": 1, "outer_planes_before_relaxing": "Mg, O₂ at 0.6 Å, SiO at 1.3 Å, O at 1.7 Å", "on_the_relaxed_bare_face": "each element's outermost atom lies at a depth of 0.0 Å for Mg, 0.1 Å for O and 0.8 Å for Si", "note": "The lattice lengths are the unstrained crystal's, and the bare levels the strained film's.", "hse06_gap_eV": 6.78, "r2scan_rvv10_gap_without_spin_orbit_coupling_eV": 5.67, "spin_orbit_coupling_included": false, "bare_ionisation_energy_eV": 6.85, "bare_electron_affinity_eV": 0.06}, "fit": "3 cells of Mg₂SiO₄(100) on 8 of MoTe₂(0001), with [010] along [1-100], in 87.1 Å² and 264 atoms; the film is strained by +3.4% and −0.2% in the plane and −1.0% along its normal", "values": {"valence_offset_eV": -1.5, "conduction_offset_eV": 4.08, "work_of_separation_J_per_m2": 0.43, "shortest_distance_across_A": 2.91, "interface_dipole_eV": 0.21, "alignment": "straddling (type I), with the lower conduction edge in MoTe₂ and the higher valence edge in MoTe₂"}, "standard_errors": {}, "definitions": {"valence_offset_eV": "The film's valence edge less the substrate's.", "conduction_offset_eV": "The film's conduction edge less the substrate's.", "work_of_separation_J_per_m2": "The energy to part the interface into two relaxed slabs, with the film still strained.", "shortest_distance_across_A": "The shortest distance between an atom of the substrate and one of the film.", "interface_dipole_eV": "How far joining raises the film's levels against the substrate's, from where a common vacuum level puts them."}, "search": ["the learned potential PET-MAD, with D3's dispersion, relaxed 32 placings, and has a work of separation of 0.54 J/m² for this one", "MoTe₂ ends, before relaxing and in one cell of its face, in Te, Mo at 1.8 Å", "Mg₂SiO₄ ends, before relaxing and in one cell of its face, in Mg, O₂ at 0.6 Å, SiO at 1.3 Å, O at 1.7 Å"], "other_endings": [], "bonding": "shortest distance across 2.91 Å (Mg–Te, the film's atom first); contacts within 1.17 times their covalent radii and 0.7 Å of both atoms' shortest: Mg–Te 3.4 per nm² at 2.91–3.12 Å", "structure": {"cell_A": [[0.0, 6.142, 0.0], [-14.183, 0.0, 0.0], [0.0, 0.0, 60.48]], "symbols": "Te Mo Te Te Mo Te Te Mo Te Te Mo Te Te Mo Te Te Mo Te Te Mo Te Te Mo Te Te Mo Te Te Mo Te Te Mo Te Te Mo Te Te Mo Te Te Mo Te Te Mo Te Te Mo Te Te Mo Te Te Mo Te Te Mo Te Te Mo Te Te Mo Te Te Mo Te Te Mo Te Te Mo Te Te Mo Te Te Mo Te Te Mo Te Te Mo Te Te Mo Te Te Mo Te Te Mo Te Te Mo Te Mg O O Si O O Mg Mg O O Si O O Mg Mg O O Si O O Mg Mg O O Si O O Mg Mg O O Si O O Mg Mg O O Si O O Mg Mg O O Si O O Mg Mg O O Si O O Mg Mg O O Si O O Mg Mg O O Si O O Mg Mg O O Si O O Mg Mg O O Si O O Mg Mg O O Si O O Mg Mg O O Si O O Mg Mg O O Si O O Mg Mg O O Si O O Mg Mg O O Si O O Mg Mg O O Si O O Mg Mg O O Si O O Mg Mg O O Si O O Mg Mg O O Si O O Mg Mg O O Si O O Mg Mg O O Si O O Mg Mg O O Si O O Mg", "substrate_atoms": 96, "positions_from_the_learned_potential_A": [[-8.87, 1.02, 7.07], [-10.64, 2.05, 8.86], [-8.87, 1.02, 10.65], [-10.64, 2.05, 14.13], [-8.86, 1.02, 15.92], [-10.64, 2.05, 17.72], [-8.86, 1.02, 21.25], [-10.64, 2.05, 23.04], [-8.86, 1.02, 24.84], [-10.65, 2.07, 28.32], [-8.89, 1.03, 30.11], [-10.64, 2.08, 31.92], [-10.64, 4.09, 7.07], [-12.42, 5.12, 8.86], [-10.64, 4.09, 10.65], [-12.41, 5.12, 14.13], [-10.64, 4.09, 15.92], [-12.41, 5.12, 17.72], [-10.64, 4.09, 21.25], [-12.41, 5.12, 23.04], [-10.64, 4.09, 24.84], [-12.42, 5.14, 28.33], [-10.64, 4.12, 30.12], [-12.41, 5.14, 31.9], [-5.32, 1.02, 7.07], [-7.1, 2.05, 8.86], [-5.32, 1.02, 10.65], [-7.09, 2.05, 14.13], [-5.32, 1.02, 15.92], [-7.09, 2.05, 17.72], [-5.32, 1.02, 21.25], [-7.09, 2.05, 23.04], [-5.32, 1.02, 24.84], [-7.1, 2.07, 28.33], [-5.34, 1.01, 30.13], [-7.12, 2.08, 31.86], [-7.1, 4.09, 7.07], [-8.87, 5.12, 8.86], [-7.1, 4.09, 10.65], [-8.86, 5.12, 14.13], [-7.09, 4.09, 15.92], [-8.86, 5.12, 17.72], [-7.09, 4.09, 21.25], [-8.86, 5.12, 23.04], [-7.09, 4.09, 24.84], [-8.88, 5.14, 28.32], [-7.11, 4.14, 30.13], [-8.88, 5.15, 31.93], [-1.78, 1.02, 7.07], [-3.55, 2.05, 8.86], [-1.78, 1.02, 10.65], [-3.55, 2.05, 14.13], [-1.77, 1.02, 15.92], [-3.55, 2.05, 17.72], [-1.77, 1.02, 21.25], [-3.55, 2.05, 23.04], [-1.77, 1.02, 24.84], [-3.55, 2.06, 28.35], [-1.76, 1.03, 30.15], [-3.56, 2.07, 31.86], [-3.55, 4.09, 7.07], [-5.33, 5.12, 8.86], [-3.55, 4.09, 10.65], [-5.32, 5.12, 14.13], [-3.55, 4.09, 15.92], [-5.32, 5.12, 17.72], [-3.55, 4.09, 21.25], [-5.32, 5.12, 23.04], [-3.55, 4.09, 24.84], [-5.33, 5.14, 28.32], [-3.56, 4.15, 30.14], [-5.34, 5.14, 31.96], [-12.42, 1.02, 7.07], [-0.01, 2.05, 8.86], [-12.42, 1.02, 10.65], [-14.18, 2.05, 14.13], [-12.41, 1.02, 15.92], [-14.18, 2.05, 17.72], [-12.41, 1.02, 21.25], [-14.18, 2.05, 23.04], [-12.41, 1.02, 24.84], [-0.01, 2.07, 28.34], [-12.41, 1.05, 30.12], [-14.17, 2.08, 31.93], [-0.0, 4.09, 7.07], [-1.78, 5.12, 8.86], [-0.01, 4.09, 10.65], [-1.77, 5.12, 14.13], [0.0, 4.09, 15.92], [-1.77, 5.12, 17.72], [0.0, 4.09, 21.25], [-1.77, 5.12, 23.04], [0.0, 4.09, 24.84], [-1.78, 5.14, 28.34], [-0.01, 4.12, 30.13], [-1.77, 5.14, 31.94], [-10.3, 5.11, 53.41], [-9.56, 0.68, 53.24], [-9.57, 3.39, 53.24], [-10.19, 2.03, 52.58], [-11.78, 2.03, 52.4], [-11.7, 5.1, 52.12], [-8.18, 3.51, 51.61], [-8.18, 0.56, 51.61], [-9.47, 2.03, 51.07], [-9.35, 5.11, 50.73], [-10.96, 5.1, 50.61], [-11.65, 0.27, 49.93], [-11.65, 3.79, 49.93], [-10.64, 2.03, 49.4], [-8.31, 5.11, 48.82], [-9.28, 0.72, 48.23], [-9.28, 3.35, 48.23], [-8.59, 2.03, 47.53], [-11.71, 2.03, 47.5], [-11.91, 5.11, 47.15], [-10.6, 3.57, 46.59], [-10.6, 0.5, 46.59], [-9.29, 2.03, 46.03], [-9.49, 5.11, 45.68], [-12.61, 5.11, 45.65], [-11.92, 0.28, 44.95], [-11.92, 3.79, 44.96], [-12.89, 2.03, 44.36], [-10.53, 5.11, 43.82], [-9.55, 0.72, 43.22], [-9.55, 3.35, 43.22], [-10.24, 2.03, 42.53], [-11.86, 2.03, 42.49], [-11.66, 5.1, 42.14], [-8.23, 3.57, 41.58], [-8.23, 0.5, 41.58], [-9.54, 2.04, 41.03], [-9.34, 5.1, 40.67], [-10.95, 5.1, 40.64], [-11.64, 0.28, 39.95], [-11.64, 3.79, 39.95], [-10.66, 2.03, 39.33], [-8.29, 5.1, 38.76], [-9.28, 0.72, 38.24], [-9.28, 3.34, 38.24], [-8.59, 2.03, 37.55], [-11.7, 2.03, 37.47], [-11.83, 5.1, 37.11], [-10.55, 3.61, 36.54], [-10.55, 0.45, 36.54], [-9.32, 2.03, 36.04], [-9.42, 5.1, 35.78], [-12.56, 5.1, 35.6], [-11.94, 0.33, 34.95], [-11.94, 3.74, 34.95], [-12.74, 2.03, 34.64], [-0.85, 5.11, 53.41], [-0.11, 0.68, 53.24], [-0.11, 3.39, 53.24], [-0.74, 2.03, 52.58], [-2.32, 2.03, 52.4], [-2.25, 5.1, 52.12], [-12.91, 3.51, 51.61], [-12.91, 0.56, 51.61], [-0.02, 2.03, 51.07], [-14.08, 5.11, 50.73], [-1.51, 5.1, 50.61], [-2.19, 0.27, 49.93], [-2.19, 3.79, 49.93], [-1.19, 2.03, 49.4], [-13.04, 5.11, 48.82], [-14.01, 0.72, 48.23], [-14.01, 3.35, 48.23], [-13.32, 2.03, 47.53], [-2.25, 2.03, 47.5], [-2.45, 5.11, 47.15], [-1.14, 3.57, 46.59], [-1.14, 0.5, 46.59], [-14.02, 2.03, 46.03], [-0.04, 5.11, 45.68], [-3.15, 5.11, 45.65], [-2.46, 0.28, 44.95], [-2.46, 3.79, 44.96], [-3.44, 2.03, 44.36], [-1.07, 5.11, 43.82], [-0.1, 0.72, 43.22], [-0.1, 3.35, 43.22], [-0.79, 2.03, 42.53], [-2.4, 2.03, 42.49], [-2.2, 5.1, 42.14], [-12.96, 3.57, 41.58], [-12.96, 0.5, 41.58], [-0.08, 2.04, 41.03], [-14.07, 5.1, 40.67], [-1.5, 5.1, 40.64], [-2.19, 0.28, 39.95], [-2.19, 3.79, 39.95], [-1.2, 2.03, 39.33], [-13.01, 5.1, 38.76], [-14.0, 0.72, 38.24], [-14.0, 3.34, 38.24], [-13.31, 2.03, 37.55], [-2.25, 2.03, 37.47], [-2.37, 5.1, 37.13], [-1.09, 3.62, 36.56], [-1.09, 0.45, 36.56], [-14.05, 2.03, 36.05], [-14.15, 5.1, 35.77], [-3.1, 5.1, 35.63], [-2.48, 0.32, 34.97], [-2.47, 3.74, 34.97], [-3.25, 2.03, 34.7], [-5.58, 5.11, 53.41], [-4.84, 0.68, 53.24], [-4.84, 3.39, 53.24], [-5.46, 2.03, 52.58], [-7.05, 2.03, 52.4], [-6.98, 5.1, 52.12], [-3.46, 3.51, 51.61], [-3.46, 0.56, 51.61], [-4.74, 2.03, 51.07], [-4.62, 5.11, 50.73], [-6.23, 5.1, 50.61], [-6.92, 0.27, 49.93], [-6.92, 3.79, 49.93], [-5.92, 2.03, 49.4], [-3.58, 5.11, 48.82], [-4.55, 0.72, 48.23], [-4.55, 3.35, 48.23], [-3.86, 2.03, 47.53], [-6.98, 2.03, 47.5], [-7.18, 5.11, 47.15], [-5.87, 3.57, 46.59], [-5.87, 0.5, 46.59], [-4.57, 2.03, 46.03], [-4.77, 5.11, 45.68], [-7.88, 5.11, 45.65], [-7.19, 0.28, 44.95], [-7.19, 3.79, 44.96], [-8.17, 2.03, 44.36], [-5.8, 5.11, 43.82], [-4.82, 0.72, 43.22], [-4.82, 3.35, 43.22], [-5.51, 2.03, 42.53], [-7.13, 2.03, 42.49], [-6.93, 5.1, 42.14], [-3.51, 3.57, 41.58], [-3.51, 0.5, 41.58], [-4.81, 2.04, 41.03], [-4.61, 5.1, 40.67], [-6.23, 5.1, 40.64], [-6.92, 0.28, 39.95], [-6.92, 3.79, 39.95], [-5.94, 2.03, 39.34], [-3.55, 5.1, 38.77], [-4.55, 0.72, 38.26], [-4.55, 3.34, 38.26], [-3.86, 2.03, 37.57], [-6.98, 2.03, 37.47], [-7.1, 5.11, 37.13], [-5.82, 3.62, 36.57], [-5.82, 0.45, 36.56], [-4.6, 2.03, 36.07], [-4.69, 5.1, 35.79], [-7.82, 5.1, 35.62], [-7.19, 0.32, 34.96], [-7.19, 3.74, 34.97], [-7.95, 2.03, 34.69]], "relaxed_positions_A": [[-8.87, 1.02, 7.07], [-10.64, 2.05, 8.86], [-8.87, 1.02, 10.65], [-10.64, 2.05, 14.13], [-8.86, 1.02, 15.92], [-10.64, 2.05, 17.72], [-8.86, 1.02, 21.25], [-10.64, 2.05, 23.04], [-8.86, 1.02, 24.84], [-10.64, 2.05, 28.31], [-8.89, 1.01, 30.11], [-10.63, 2.05, 31.92], [-10.64, 4.09, 7.07], [-12.42, 5.12, 8.86], [-10.64, 4.09, 10.65], [-12.41, 5.12, 14.13], [-10.64, 4.09, 15.92], [-12.41, 5.12, 17.72], [-10.64, 4.09, 21.25], [-12.41, 5.12, 23.04], [-10.64, 4.09, 24.84], [-12.42, 5.12, 28.33], [-10.63, 4.09, 30.11], [-12.4, 5.12, 31.9], [-5.32, 1.02, 7.07], [-7.1, 2.05, 8.86], [-5.32, 1.02, 10.65], [-7.09, 2.05, 14.13], [-5.32, 1.02, 15.92], [-7.09, 2.05, 17.72], [-5.32, 1.02, 21.25], [-7.09, 2.05, 23.04], [-5.32, 1.02, 24.84], [-7.1, 2.05, 28.34], [-5.34, 0.98, 30.13], [-7.12, 2.06, 31.86], [-7.1, 4.09, 7.07], [-8.87, 5.12, 8.86], [-7.1, 4.09, 10.65], [-8.86, 5.12, 14.13], [-7.09, 4.09, 15.92], [-8.86, 5.12, 17.72], [-7.09, 4.09, 21.25], [-8.86, 5.12, 23.04], [-7.09, 4.09, 24.84], [-8.87, 5.11, 28.32], [-7.08, 4.13, 30.12], [-8.88, 5.12, 31.93], [-1.78, 1.02, 7.07], [-3.55, 2.05, 8.86], [-1.78, 1.02, 10.65], [-3.55, 2.05, 14.13], [-1.77, 1.02, 15.92], [-3.55, 2.05, 17.72], [-1.77, 1.02, 21.25], [-3.55, 2.05, 23.04], [-1.77, 1.02, 24.84], [-3.54, 2.05, 28.38], [-1.74, 1.0, 30.15], [-3.56, 2.05, 31.86], [-3.55, 4.09, 7.07], [-5.33, 5.12, 8.86], [-3.55, 4.09, 10.65], [-5.32, 5.12, 14.13], [-3.55, 4.09, 15.92], [-5.32, 5.12, 17.72], [-3.55, 4.09, 21.25], [-5.32, 5.12, 23.04], [-3.55, 4.09, 24.84], [-5.31, 5.12, 28.32], [-3.55, 4.15, 30.14], [-5.33, 5.12, 31.98], [-12.42, 1.02, 7.07], [-0.01, 2.05, 8.86], [-12.42, 1.02, 10.65], [-14.18, 2.05, 14.13], [-12.41, 1.02, 15.92], [-14.18, 2.05, 17.72], [-12.41, 1.02, 21.25], [-14.18, 2.05, 23.04], [-12.41, 1.02, 24.84], [0.0, 2.05, 28.34], [-12.4, 1.03, 30.12], [-14.16, 2.05, 31.92], [-0.0, 4.09, 7.07], [-1.78, 5.12, 8.86], [-0.01, 4.09, 10.65], [-1.77, 5.12, 14.13], [0.0, 4.09, 15.92], [-1.77, 5.12, 17.72], [0.0, 4.09, 21.25], [-1.77, 5.12, 23.04], [0.0, 4.09, 24.84], [-1.77, 5.12, 28.33], [-0.01, 4.1, 30.12], [-1.76, 5.12, 31.96], [-10.3, 5.11, 53.42], [-9.56, 0.68, 53.25], [-9.56, 3.4, 53.25], [-10.19, 2.04, 52.59], [-11.78, 2.04, 52.41], [-11.7, 5.11, 52.12], [-8.18, 3.52, 51.62], [-8.18, 0.56, 51.62], [-9.47, 2.04, 51.08], [-9.35, 5.11, 50.74], [-10.96, 5.11, 50.62], [-11.64, 0.28, 49.93], [-11.64, 3.8, 49.93], [-10.64, 2.04, 49.41], [-8.31, 5.11, 48.83], [-9.28, 0.72, 48.24], [-9.28, 3.36, 48.24], [-8.59, 2.04, 47.54], [-11.7, 2.04, 47.51], [-11.9, 5.11, 47.16], [-10.6, 3.58, 46.6], [-10.6, 0.51, 46.6], [-9.29, 2.04, 46.04], [-9.49, 5.11, 45.69], [-12.61, 5.11, 45.66], [-11.91, 0.29, 44.96], [-11.92, 3.79, 44.96], [-12.89, 2.04, 44.37], [-10.53, 5.11, 43.82], [-9.55, 0.72, 43.23], [-9.55, 3.36, 43.23], [-10.24, 2.04, 42.53], [-11.85, 2.04, 42.5], [-11.65, 5.11, 42.15], [-8.23, 3.57, 41.59], [-8.23, 0.5, 41.59], [-9.54, 2.04, 41.03], [-9.34, 5.11, 40.68], [-10.95, 5.11, 40.65], [-11.64, 0.29, 39.95], [-11.64, 3.79, 39.95], [-10.67, 2.04, 39.36], [-8.28, 5.11, 38.78], [-9.28, 0.73, 38.24], [-9.28, 3.35, 38.24], [-8.6, 2.04, 37.56], [-11.71, 2.04, 37.45], [-11.84, 5.11, 37.1], [-10.55, 3.62, 36.55], [-10.55, 0.45, 36.55], [-9.33, 2.04, 36.05], [-9.42, 5.11, 35.76], [-12.56, 5.11, 35.59], [-11.93, 0.33, 34.93], [-11.93, 3.75, 34.92], [-12.72, 2.04, 34.7], [-0.85, 5.11, 53.42], [-0.11, 0.68, 53.25], [-0.11, 3.4, 53.25], [-0.73, 2.04, 52.59], [-2.32, 2.04, 52.41], [-2.25, 5.11, 52.12], [-12.91, 3.52, 51.62], [-12.91, 0.56, 51.62], [-0.01, 2.04, 51.08], [-14.08, 5.11, 50.74], [-1.5, 5.11, 50.62], [-2.19, 0.28, 49.93], [-2.19, 3.8, 49.93], [-1.19, 2.04, 49.41], [-13.03, 5.11, 48.83], [-14.01, 0.72, 48.24], [-14.01, 3.36, 48.24], [-13.32, 2.04, 47.54], [-2.25, 2.04, 47.51], [-2.45, 5.11, 47.16], [-1.14, 3.58, 46.6], [-1.14, 0.51, 46.6], [-14.02, 2.04, 46.04], [-0.04, 5.11, 45.69], [-3.15, 5.11, 45.66], [-2.46, 0.29, 44.96], [-2.46, 3.79, 44.96], [-3.44, 2.04, 44.37], [-1.07, 5.11, 43.82], [-0.09, 0.72, 43.23], [-0.09, 3.36, 43.23], [-0.78, 2.04, 42.53], [-2.4, 2.04, 42.5], [-2.2, 5.11, 42.15], [-12.96, 3.57, 41.59], [-12.96, 0.5, 41.59], [-0.08, 2.04, 41.03], [-14.07, 5.11, 40.68], [-1.5, 5.11, 40.65], [-2.19, 0.29, 39.95], [-2.19, 3.79, 39.95], [-1.21, 2.04, 39.36], [-13.0, 5.11, 38.78], [-14.0, 0.73, 38.24], [-14.0, 3.35, 38.24], [-13.32, 2.04, 37.56], [-2.26, 2.04, 37.45], [-2.37, 5.11, 37.12], [-1.09, 3.63, 36.57], [-1.09, 0.45, 36.57], [-14.07, 2.04, 36.05], [-14.15, 5.11, 35.75], [-3.1, 5.11, 35.61], [-2.47, 0.32, 34.94], [-2.47, 3.76, 34.94], [-3.23, 2.04, 34.75], [-5.57, 5.11, 53.42], [-4.83, 0.68, 53.25], [-4.84, 3.4, 53.25], [-5.46, 2.04, 52.59], [-7.05, 2.04, 52.41], [-6.97, 5.11, 52.12], [-3.45, 3.52, 51.62], [-3.45, 0.56, 51.62], [-4.74, 2.04, 51.08], [-4.62, 5.11, 50.74], [-6.23, 5.11, 50.62], [-6.92, 0.28, 49.93], [-6.92, 3.8, 49.93], [-5.91, 2.04, 49.41], [-3.58, 5.11, 48.83], [-4.55, 0.72, 48.24], [-4.55, 3.36, 48.24], [-3.86, 2.04, 47.54], [-6.98, 2.04, 47.51], [-7.18, 5.11, 47.16], [-5.87, 3.58, 46.6], [-5.87, 0.51, 46.6], [-4.56, 2.04, 46.04], [-4.76, 5.11, 45.69], [-7.88, 5.11, 45.66], [-7.19, 0.29, 44.96], [-7.19, 3.79, 44.96], [-8.16, 2.04, 44.37], [-5.8, 5.11, 43.82], [-4.82, 0.72, 43.23], [-4.82, 3.36, 43.23], [-5.51, 2.04, 42.53], [-7.13, 2.04, 42.5], [-6.93, 5.11, 42.15], [-3.5, 3.57, 41.59], [-3.5, 0.5, 41.59], [-4.81, 2.04, 41.03], [-4.61, 5.11, 40.68], [-6.22, 5.11, 40.65], [-6.91, 0.29, 39.95], [-6.91, 3.79, 39.95], [-5.94, 2.04, 39.36], [-3.55, 5.11, 38.79], [-4.55, 0.73, 38.25], [-4.55, 3.35, 38.25], [-3.87, 2.04, 37.57], [-6.98, 2.04, 37.45], [-7.11, 5.11, 37.12], [-5.82, 3.63, 36.57], [-5.82, 0.45, 36.57], [-4.61, 2.04, 36.06], [-4.69, 5.11, 35.77], [-7.83, 5.11, 35.61], [-7.19, 0.32, 34.93], [-7.19, 3.76, 34.94], [-7.94, 2.04, 34.74]], "largest_force_eV_per_A": 0.055}, "run_times": ["structure search with the learned potential PET-MAD and D3 (264 atoms): 673 s on 16 vCPUs (AMD EPYC).", "r²SCAN+rVV10 potentials and edges of a bulk crystal in our DFT code, 2 runs (6 to 28 atoms): 4 to 7 s each on 16 vCPUs (AMD EPYC, Intel Xeon).", "HSE06 band edges of a bulk crystal in our DFT code, 2 runs (6 to 28 atoms): 14 to 31 s each on 16 vCPUs (Intel Xeon).", "r²SCAN+rVV10 relaxation of a slab in our DFT code, 3 runs (96 to 264 atoms): 106 to 3,503 s each on 16 vCPUs (AMD EPYC).", "r²SCAN+rVV10 single point of a slab in our DFT code, 3 runs (96 to 264 atoms): 98 to 861 s each on 16 vCPUs (AMD EPYC)."]}